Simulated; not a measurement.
{"series": "The ideal strength of D0₂₂ crystals in compression along [1 0 0]", "what_changes": "the crystal", "about": "These values are gathered from the members' own records, and the series may have further members that aren't given here. A pair of members is compared in the methods that have both. The methods disagree on it if two put it in opposite orders, each by more than any stated margin, and it's otherwise too close to tell if one is within that margin. Signs are counted likewise. A percentage is null where the mean size is within the margin. Agreement between methods doesn't show that they're right.", "quantities": [{"quantity": "the peak stress, in GPa", "methods_and_checks": ["The ideal strength is the first peak of the true stress against the engineering strain, along a path that keeps the cell's periodicity and the symmetry that the load leaves. It is an upper bound for a crystal with no defects, and real ones usually fail far below it. Each functional followed its own path in VASP 6.6.1 (a patched build). Values of this sort haven't been checked against measurements."], "members": [{"member": "D0₂₂ NbAl3", "note": "In r²SCAN the path becomes unstable at about 11.2% strain and 23.2 GPa, which is 97% of its highest stress, by a soft phonon at q = (0.5, 0.5, 0). Beyond that the crystal would leave this path. It may fail there, or turn into a less symmetric form that carries more, which wasn't followed.", "r2SCAN": 24.0, "PBEsol": 22.0, "RPBE": 20.8}, {"member": "D0₂₂ TaAl3", "r2SCAN": 21.4, "PBEsol": 19.5, "RPBE": 18.2}], "agreement": {"margin": 0.2, "all methods": {"on_each_member's_sign": {"agree": 2, "disagree": 0}, "on_each_pair's_order": {"agree": 1, "disagree": 0}}, "PBEsol against r2SCAN": {"on_each_member's_sign": {"agree": 2, "disagree": 0}, "on_each_pair's_order": {"agree": 1, "disagree": 0}, "mean_difference": -1.95, "mean_absolute_difference_as_percent_of_the_mean_size": 8.6, "mean_absolute_difference_in_changes_between_members_as_percent_of_their_mean_size": 3.8}, "RPBE against r2SCAN": {"on_each_member's_sign": {"agree": 2, "disagree": 0}, "on_each_pair's_order": {"agree": 1, "disagree": 0}, "mean_difference": -3.2, "mean_absolute_difference_as_percent_of_the_mean_size": 14.1, "mean_absolute_difference_in_changes_between_members_as_percent_of_their_mean_size": 0.0}}}, {"quantity": "the strain at the peak, in per cent", "methods_and_checks": ["The ideal strength is the first peak of the true stress against the engineering strain, along a path that keeps the cell's periodicity and the symmetry that the load leaves. It is an upper bound for a crystal with no defects, and real ones usually fail far below it. Each functional followed its own path in VASP 6.6.1 (a patched build). Values of this sort haven't been checked against measurements."], "members": [{"member": "D0₂₂ NbAl3", "note": "In r²SCAN the path becomes unstable at about 11.2% strain and 23.2 GPa, which is 97% of its highest stress, by a soft phonon at q = (0.5, 0.5, 0). Beyond that the crystal would leave this path. It may fail there, or turn into a less symmetric form that carries more, which wasn't followed.", "r2SCAN": 12.0, "PBEsol": 12.0, "RPBE": 12.0}, {"member": "D0₂₂ TaAl3", "r2SCAN": 11.6, "PBEsol": 11.0, "RPBE": 11.0}], "agreement": {"margin": 2.0, "all methods": {"on_each_member's_sign": {"agree": 2, "disagree": 0}, "on_each_pair's_order": {"agree": 0, "disagree": 0, "too_close_to_tell": 1}}, "PBEsol against r2SCAN": {"on_each_member's_sign": {"agree": 2, "disagree": 0}, "on_each_pair's_order": {"agree": 0, "disagree": 0, "too_close_to_tell": 1}, "mean_difference": -0.3, "mean_absolute_difference_as_percent_of_the_mean_size": 2.5, "mean_absolute_difference_in_changes_between_members_as_percent_of_their_mean_size": null}, "RPBE against r2SCAN": {"on_each_member's_sign": {"agree": 2, "disagree": 0}, "on_each_pair's_order": {"agree": 0, "disagree": 0, "too_close_to_tell": 1}, "mean_difference": -0.3, "mean_absolute_difference_as_percent_of_the_mean_size": 2.5, "mean_absolute_difference_in_changes_between_members_as_percent_of_their_mean_size": null}}}]}